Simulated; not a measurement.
{"formula": "Na2Po", "space_group": "Fm-3m", "property": "band gap", "method": {"name": "HSE06, without phonons or spin–orbit coupling, but for the values that name the coupling", "program": "dft", "known_error": "We have no test against measurement on compounds of Po or At, and in our tests on 56 of Tl, Pb or Bi, HSE06 without spin–orbit coupling missed the measured gap by 0.5 eV on average, and was usually too wide."}, "notes": ["The change that spin–orbit coupling makes to the gap is from HSE06 made self-consistent with it.", "In our tests on 16 gaps under 4 eV, HSE06 with the coupling was 0.2 eV narrower than measured on average, and it can be 1 eV narrower in an ionic crystal.", "The remaining notes are on the crystal's structure and ground state.", "Nearly all the compounds of Po from which the hull is built are copies of like elements' compounds, so a missing competing phase is likelier than usual."], "values": {"band_gap_eV": 1.99, "gap_type": "direct", "valence_top_at": "Γ", "conduction_bottom_at": "Γ", "least_direct_gap_eV": 1.99, "band_gap_with_spin_orbit_eV": 1.24, "least_direct_gap_with_spin_orbit_eV": 1.24}, "structure": {"cell": {"a": 7.416}, "sites": [["Na", "8c", 0.25, 0.25, 0.25], ["Po", "4a", 0, 0, 0]], "relaxed_in": "r²SCAN+rVV10", "starting_structure": "a guess, made by putting other elements into another crystal's structure, with its cell estimated from like compounds, by learned potentials and a fit to DFT's volumes"}, "ground_state": {"method": "r²SCAN+rVV10", "program": "dft", "energy_above_hull_meV_per_atom": 0, "band_gap_eV": 1.79, "band_gap_with_spin_orbit_eV": 1.13, "magnetic_order": "none"}, "run_times": {"this_property": ["HSE06 single point with band energies (3 atoms, 5×5×5 k-mesh, bands at 1 k-point): 9 s on 16 vCPUs (AMD EPYC).", "HSE06 single point (3 atoms, 4×4×4 k-mesh): 5 s on 16 vCPUs (AMD EPYC).", "HSE06+SOC single point (3 atoms, 4×4×4 k-mesh): 17 s on 16 vCPUs (AMD EPYC).", "Together these used 8.3 vCPU-minutes."]}}